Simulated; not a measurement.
{"title": "Diffusion of Ge through MoSi₂, as an interstitial", "series": ["Ge in silicides, between the sites", "Guests in MoSi₂, between the sites"], "method": "Plane-wave PAW DFT in our DFT code, in a neutral periodic cell of the ideal crystal, of fixed size, at 0 K, with no zero-point energy or spin–orbit coupling. The learned potential PET-OMat-S 1.0 proposed starting structures, and gives none of the values. r²SCAN relaxed them with quicker settings: a 2×2×2 k-mesh, a smearing of 0.2 eV, coarser grids, larger cores for a host's late metals, and plane waves that fade out around 390 eV. r²SCAN's energies are single points at those structures, on a 5×5×5 mesh (interpolated from a coarser one) with that cutoff at 450 eV and a search for lower electronic and magnetic states, and are extrapolated from a smearing of 0.1 eV to none. PBEsol, RPBE and optB86b-vdW gave single points on the coarse mesh, with spin only where r²SCAN has moments and with those structures stretched to each one's own lattice, and take r²SCAN's correction for the mesh.", "search": "The potential found 8 forms and tried 72 paths between them. r²SCAN then made 13 relaxations, screened the saddles that could matter by single points, and made 10 climbing-image elastic bands, from bent starts. No saddle's vibrations were calculated. The search lets the guest push out a host atom that stays near, but adds no other defect to the ideal crystal. This is diffusion through the perfect lattice, while in a real film grain boundaries are often much faster.", "definitions": "The migration barrier is the highest saddle of the lowest path found on which the guest can travel without end, over the defect's lowest form. The highest saddle over the guest's own element is the solution energy plus the barrier. The guest comes from diamond-cubic Ge. A relaxation volume is by how much the defect would swell the crystal at a fixed shape (which the bulk modulus also assumes), and directions are on the conventional cell's three axes.", "known_errors": "Interstitials' barriers in compounds haven't been checked against measurements. In tests, a final mesh 1.6 times as dense moved 9 barriers by 0.01 eV on average (0.4% of their size, and 0.03 eV at most), and 21 vacancies' formation energies by 0.03 eV on average (1.4% of their size, and 0.13 eV at most). Cells of twice the size moved 14 barriers by 0.09 eV on average (3.0% of their size, and 0.39 eV at most), and 12 vacancies' formation energies by 0.07 eV on average (2.3% of their size, and 0.29 eV at most). VASP in our DFT code's place moved 7 barriers by 0.01 eV on average (0.3% of their size, and 0.02 eV at most), and 4 vacancies' formation energies by 0.01 eV on average (0.3% of their size, and 0.02 eV at most). The search can miss a lower path or form. Of 53 routes that a test searched again, twice as hard and with other potentials, 4 ended with a saddle or a resting form over 0.1 eV lower, and 2 with one that much higher, by up to 23% of the barrier. ", "doubts": ["Some of these results are doubtful; see the notes after them."], "host": {"name": "MoSi₂", "structure": "tetragonal MoSi₂ type", "space_group": "I4/mmm (139)", "r²SCAN lattice constants, Å": [3.202, 3.202, 7.819], "r²SCAN bulk modulus, GPa": 219, "supercell": "192 sites, at least 15.01 Å from their images", "formation energy, eV per atom": {"r²SCAN": -0.47, "PBEsol": -0.6, "RPBE": -0.46, "optB86b-vdW": -0.46}, "r²SCAN mean Bader charges, e": {"Mo": 0.15, "Si": -0.08}, "r²SCAN chemical potentials, in eV from the pure elements'": {"Mo-rich": {"Mo": 0.0, "Si": -0.71}, "Si-rich": {"Mo": -1.41, "Si": 0.0}}}, "values": {"migration barrier, eV": {"r²SCAN": 0.79, "PBEsol": 0.8, "RPBE": 0.8, "optB86b-vdW": 0.78}, "solution energy, eV": {"r²SCAN": 6.11, "PBEsol": 5.86, "RPBE": 5.79, "optB86b-vdW": 5.69}, "highest saddle over the guest's own element, eV": {"r²SCAN": 6.89, "PBEsol": 6.66, "RPBE": 6.58, "optB86b-vdW": 6.47}, "directions": "That barrier is for travel within the (0 0 1) plane or any equivalent.", "migration barrier in all three dimensions, eV": {"r²SCAN": 2.74, "PBEsol": 2.83, "RPBE": 2.62, "optB86b-vdW": 2.59}, "agreement": "r²SCAN, PBEsol, RPBE and optB86b-vdW put the migration barrier from 0.78 to 0.80 eV, a spread of 3% of r²SCAN's value."}, "rates": {"about": "Each is log₁₀ of a rate in s⁻¹, as ν exp(−E/kT) with that functional's energy. ν is 3.6 THz, the frequency in a sine-shaped well of the limiting hop's r²SCAN height, length and mass. That leaves out the entropy and the number of equivalent hops, which can add two or more decades, and an error of 0.1 eV is 0.75 decades at 400 °C.", "one interstitial's passages over the highest saddle": {"100 °C": {"r²SCAN": 1.9, "PBEsol": 1.8, "RPBE": 1.8, "optB86b-vdW": 2.0}, "400 °C": {"r²SCAN": 6.7, "PBEsol": 6.6, "RPBE": 6.6, "optB86b-vdW": 6.7}, "800 °C": {"r²SCAN": 8.9, "PBEsol": 8.8, "RPBE": 8.8, "optB86b-vdW": 8.9}}}, "the lowest form, in r²SCAN": {"form": "The guest is on a site of Si, 0.07 Å from its centre. An atom of Si (3.7 Å from the guest) lies off the sites, 2.18 Å from an atom of Si.", "guest's nearest atoms' distances, Å": {"Si": [2.53, 2.6, 2.63, 2.67, 2.71, 3.17, 3.18, 3.27], "Mo": [2.57, 2.63, 2.63, 2.66, 2.68]}, "guest's moment, μB": 0.0, "relaxation volume, Å³": 21.3, "atoms around the guest (x y z from it, Å)": "Si -1.68 -1.21 1.45; Mo 1.57 1.58 -1.29; Si -0.05 -0.03 -2.60; Mo -1.67 1.57 -1.28; Mo 1.60 -1.62 -1.31; Si 1.58 1.61 1.36; Mo -1.67 -1.64 -1.26; Si 1.62 -1.60 1.39; Mo -0.02 0.00 2.68; Si -1.67 1.64 1.36; Si -0.04 3.17 0.01; Si 3.18 -0.02 0.00; Si 0.43 -3.24 -0.04; Si -3.31 0.01 -0.02"}, "the highest saddle, in r²SCAN": {"on a hop in which": "the guest moves 1.36 Å and an atom of Si moves 1.32 Å", "guest's nearest atoms' distances, Å": {"Si": [2.25, 2.25, 2.34, 2.36], "Mo": [2.47, 2.47, 2.54, 2.91]}, "guest's moment, μB": 0.0, "relaxation volume, Å³": 23.2, "atoms around the guest (x y z from it, Å)": "Si -0.44 -1.99 -0.97; Si -0.44 1.99 -0.97; Si 2.34 0.00 0.07; Si -2.32 0.00 0.47; Mo -0.42 -1.68 1.76; Mo -0.42 1.68 1.76; Mo 1.25 0.00 -2.21; Mo -1.96 0.00 -2.15; Si 1.21 0.00 2.95"}, "path": {"about": "Energies here are r²SCAN's with the quicker settings, over form A, which is the lowest with the final ones. These hops can be repeated without end, and each round advances the guest by 3.2 Å along [1 0 0] on average.", "forms": {"A": {"energy, eV": 0.0, "form": "The guest is on a site of Si, 0.07 Å from its centre. An atom of Si (3.7 Å from the guest) lies off the sites, 2.18 Å from an atom of Si."}, "B": {"energy, eV": 0.3, "form": "The guest is on a site of Si, 0.44 Å from its centre. An atom of Si (2.2 Å from the guest) lies off the sites, 2.18 Å from an atom of Si."}, "C": {"energy, eV": 0.59, "form": "The guest lies off the sites, 1.73 Å from the nearest."}}, "hops": [{"from": "B", "to": "C", "in which": "the guest moves 1.36 Å and an atom of Si moves 1.32 Å", "top, eV": 0.79}, {"from": "C", "to": "B", "in which": "the guest moves 1.36 Å and an atom of Si moves 1.32 Å", "top, eV": 0.79}, {"from": "B", "to": "A", "in which": "an atom of Si moves 1.39 Å and an atom of Si moves 1.34 Å", "top, eV": 0.58}, {"from": "A", "to": "A", "in which": "an atom of Si moves 1.32 Å and an atom of Si moves 1.32 Å", "top, eV": 0.34}, {"from": "A", "to": "B", "in which": "an atom of Si moves 1.39 Å and an atom of Si moves 1.34 Å", "top, eV": 0.58}]}, "notes_on_the_results": {"doubts": ["With the quicker settings r²SCAN also found a structure 0.13 eV under the lowest interstitial, in which the defect has come apart or disordered the host. It isn't counted."]}, "run_times": ["r²SCAN relaxation of the perfect supercell, in our DFT code (192 atoms): 129 s on 16 vCPUs (AMD EPYC).", "r²SCAN single points at the full cutoff, on the fine mesh with a search for lower electronic states, and on the coarse mesh, in our DFT code, 5 runs (192 to 193 atoms): 718 to 2,572 s each on 32 vCPUs (AMD EPYC, Intel Xeon).", "single points in PBEsol, RPBE, optB86b-vdW, in our DFT code, 2 runs (192 to 193 atoms): 216 to 4,685 s each on 8 vCPUs (AMD EPYC, Intel Xeon).", "relaxations of a reference crystal or molecule in each functional, in our DFT code, 8 runs (1 to 8 atoms): 5 to 59 s each on 8 vCPUs (AMD EPYC).", "a search for forms and paths with the learned potential PET-OMat-S 1.0, which only proposes structures (193 atoms): 697 s on 8 vCPUs (Intel Xeon).", "a stretch of the search for the lowest path, which is many r²SCAN relaxations and elastic bands, in our DFT code, 5 runs (193 atoms): 2,694 to 3,616 s each on 16 vCPUs (AMD EPYC, AMD EPYC 9755, Intel Xeon)."]}